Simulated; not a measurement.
{"material": "Pm-3m SrHg(111) on Pmc2₁ AlInN₂(010) [wurtzite (10-10)]", "family": "metals on semiconductors and insulators", "design": {"substrate": "AlInN2", "film": "SrHg", "fit": 1}, "method": "One abrupt interface between two stoichiometric slabs in vacuum, at 0 K, with the film strained to the substrate. Indices are on the axes of each space group's standard setting. Each crystal was relaxed beforehand in r²SCAN+rVV10 in VASP. The learned potential PET-MAD ranked its faces and endings, and with D3 chose the arrangement, and but for magnetic metals and some other magnets set the film's thinning and inner displacements and each slab's far face, which DFT holds as they are. r²SCAN+rVV10 in our DFT code (PAW, 480 eV, dipole correction) relaxed up to 6 Å on each side of the interface, and the same atoms of each slab alone, for up to three pairs of endings. The values are those of the pair with the highest work of separation less the cost of its two cuts, which is the potential's less what the bare slabs gain in DFT. Band edges are those of the unstrained bulk crystals in HSE06, plus any spin–orbit shift from r²SCAN in VASP, lined up by the atoms' potentials in each slab's middle, and followed to the interface along any field there.", "check_against_measurements": {"summary": "The barriers were compared with published measurements on 249 pairs, whatever face was measured and with a pair's two barriers related by its measured gap, and were 0.45 eV off for electrons and 0.53 for holes (root mean square), with the largest misses on wide gaps. Their differences between two substrates under one metal beat predicting none, though for electrons only narrowly without the gaps of over 5 eV, but those between two metals on one substrate didn't: they were 0.44 eV off against 0.38, though 70% of those measured at 0.2 eV or more had the right sign. The works were compared with those of 62 pairs, mostly from liquid drops on ceramics or glass and then raised by 28% (the median by which the solid metals' calculated surface energies exceed their liquids' measured surface tensions), and were 0.76 J/m² too high on average, most of all on nitrides, SiC and diamond, and their differences were worse than predicting none (1.04 against 0.54 J/m²). The dipole is unchecked. Where two metals' barriers were calculated to differ by 0.65 eV or more, the measured difference was typically a third of that, so a ranking of metals is the calculation's, and may not hold in real contacts. The 25 electron barriers that were calculated at 0.6 eV or less, with 1.5 eV or more for holes, were 0.5 eV too low on average. About a fifth of the library was added after this comparison: most of its magnets, ordered alloys and semimetals, every crystal of over 24 atoms, and those with Pr, Nd or a noble gas. Eleven electron barriers with those metals, seven of them Cr's, were then 0.77 eV off, or 0.43 without Cr on BN, which was 2.2 eV too low. Three more were stopped unfinished.", "properties": {"electron barrier": {"bar": "missed, with an error in a change of substrate of 0.63 eV, against a bar of 0.40 and 1.31 for predicting no change", "least_change_taken_as_resolved": "0.65 eV"}, "hole barrier": {"bar": "missed, with an error in a change of substrate of 0.80 eV, against a bar of 0.40 and 1.71 for predicting no change", "least_change_taken_as_resolved": "0.8 eV"}}, "failed": {"a barrier's change between two metals on one substrate": "an error of 0.44 eV, against a bar of 0.40 and 0.38 for predicting no change", "work of separation": "an error in a change of 1.04 J/m², against a bar of 0.45 and 0.54 for predicting no change"}}, "known_limit": "Against measurements of liquid metals on crystals with a gap, this method's works of separation did worse than predicting no change. They are those of ideal, clean faces, and can be many times the measured ones, above all on diamond, SiC and nitrides.", "warnings": ["Under this face, AlInN₂'s ordered cell has planes with unlike shares of In and Al, where a random alloy's are alike. So its bare levels and the values belong to this ordering and ending, and needn't be the alloy's.", "AlInN₂ is a small ordered cell, which stands for a crystal whose mixed atoms are usually disordered. Its gap and band edges may differ from a random one's by a few tenths of an eV.", "Nothing tests how far the two crystals would react in time, or whether this interface could be grown. Other faces, endings or oxygen contents can give very different values."], "caution": "Some of these results are doubtful; see the notes after them.", "substrate": {"formula": "AlInN2", "space_group": "Pmc2_1", "lattice_lengths_A": [3.288, 5.762, 5.368], "face": "(010)", "cells_in_the_ending": 1, "outer_planes_before_relaxing": "InN, AlN at 1.0 Å, AlN at 2.7 Å", "on_the_relaxed_bare_face": "each element's outermost atom lies at a depth of 0.0 Å for N, 0.1 Å for In and 0.8 Å for Al", "hse06_gap_eV": 2.51, "r2scan_rvv10_gap_without_spin_orbit_coupling_eV": 1.75, "spin_orbit_coupling_included": true, "bare_ionisation_energy_eV": 6.04, "bare_electron_affinity_eV": 3.53}, "film": {"formula": "SrHg", "space_group": "Pm-3m", "lattice_lengths_A": [3.949, 3.949, 3.949], "face": "(111)", "cells_in_the_ending": 1, "outer_planes_before_relaxing": "Hg, Sr at 1.1 Å, Hg at 2.3 Å", "on_the_relaxed_bare_face": "each element's outermost atom lies at a depth of 0.0 Å for Hg and 0.6 Å for Sr", "note": "The lattice lengths are the unstrained crystal's, and the bare levels the strained film's.", "bare_work_function_eV": 3.01}, "fit": "2 cells of SrHg(111) on 3 of AlInN₂(010), with [10-1] along [001], in 53.0 Å² and 120 atoms; the film is strained by +2.0% and −3.9% in the plane and +0.9% along its normal", "values": {"electron_barrier_eV": 0.86, "hole_barrier_eV": 1.65, "work_of_separation_J_per_m2": 1.89, "shortest_distance_across_A": 2.42, "interface_dipole_eV": -1.38}, "standard_errors": {}, "definitions": {"electron_barrier_eV": "The substrate's conduction edge less the Fermi level.", "hole_barrier_eV": "The Fermi level less the substrate's valence edge.", "work_of_separation_J_per_m2": "The energy to part the interface into two relaxed slabs, with the film still strained.", "shortest_distance_across_A": "The shortest distance between an atom of the substrate and one of the film.", "interface_dipole_eV": "How far joining raises the film's levels against the substrate's, from where a common vacuum level puts them."}, "search": ["the learned potential PET-MAD, with D3's dispersion, relaxed 32 placings of 2 pairs of endings, and has a work of separation of 1.92 J/m² for this one", "AlInN₂ ends, before relaxing and in one cell of its face, in InN, AlN at 1.0 Å, AlN at 2.7 Å", "SrHg ends, before relaxing and in one cell of its face, in Hg, Sr at 1.1 Å, Hg at 2.3 Å", "AlInN₂'s indices are on its ordered cell's axes, and its (010) is the (10-10) face of its parent wurtzite"], "other_endings": ["in the same DFT with SrHg ending in Sr, Hg at 1.1 Å, Sr at 2.3 Å, which ranks 0.13 J/m² behind: electron barrier 0.98 eV, hole barrier 1.54 eV, dipole −1.96 eV and work of separation 1.77 J/m², with a bare work function of 2.55 eV for SrHg and Sr–N nearest across (its joined cell's furthest atom, of Hg, moved 1.24 Å; less sure, for a rearranged joined cell)"], "bonding": "shortest distance across 2.42 Å (Sr–N, the film's atom first); contacts within 1.17 times their covalent radii and 0.7 Å of both atoms' shortest: Sr–N 7.6 per nm² at 2.42–2.93 Å, Hg–In 5.7 per nm² at 2.93–3.04 Å, Sr–Al 3.8 per nm² at 2.98–3.04 Å", "structure": {"cell_A": [[0.0, 5.368, 0.0], [-9.864, 0.0, 0.0], [0.0, 0.0, 50.4]], "symbols": "In N Al N N Al N In In N Al N N Al N In In N Al N N Al N In In N Al N N Al N In In N Al N N Al N In In N Al N N Al N In In N Al N N Al N In In N Al N N Al N In In N Al N N Al N In In N Al N N Al N In In N Al N N Al N In In N Al N N Al N In Sr Hg Sr Hg Sr Hg Sr Hg Sr Hg Sr Hg Sr Hg Sr Hg Sr Hg Sr Hg Sr Hg Sr Hg", "substrate_atoms": 96, "positions_from_the_learned_potential_A": [[-6.58, 5.17, 7.56], [-6.58, 3.13, 7.4], [-4.93, 2.66, 8.18], [-4.93, 0.78, 8.42], [-4.93, 3.48, 9.94], [-4.93, 5.35, 10.16], [-6.58, 0.51, 10.98], [-6.58, 2.69, 11.04], [-6.58, 5.36, 13.07], [-6.58, 3.18, 13.15], [-4.93, 2.67, 14.01], [-4.93, 0.8, 14.17], [-4.93, 3.48, 15.71], [-4.93, 5.36, 15.86], [-6.58, 0.5, 16.73], [-6.58, 2.68, 16.8], [-6.58, 5.36, 18.83], [-6.58, 3.18, 18.91], [-4.93, 2.67, 19.78], [-4.93, 0.8, 19.93], [-4.93, 3.48, 21.47], [-4.93, 5.36, 21.62], [-6.58, 0.5, 22.49], [-6.58, 2.68, 22.57], [-6.58, 5.36, 24.55], [-6.58, 3.19, 24.67], [-4.93, 2.67, 25.52], [-4.95, 0.79, 25.64], [-4.94, 3.47, 27.23], [-4.95, 5.37, 27.32], [-6.57, 0.45, 28.34], [-6.57, 2.67, 28.38], [-3.29, 5.17, 7.56], [-3.29, 3.13, 7.4], [-1.64, 2.66, 8.18], [-1.65, 0.78, 8.42], [-1.65, 3.48, 9.94], [-1.64, 5.35, 10.16], [-3.29, 0.51, 10.98], [-3.29, 2.69, 11.04], [-3.29, 5.36, 13.07], [-3.29, 3.18, 13.15], [-1.64, 2.67, 14.01], [-1.64, 0.8, 14.17], [-1.64, 3.48, 15.71], [-1.64, 5.36, 15.86], [-3.29, 0.5, 16.73], [-3.29, 2.68, 16.8], [-3.29, 5.36, 18.83], [-3.29, 3.18, 18.91], [-1.64, 2.67, 19.78], [-1.64, 0.8, 19.93], [-1.64, 3.48, 21.47], [-1.64, 5.36, 21.62], [-3.29, 0.5, 22.49], [-3.29, 2.68, 22.57], [-3.27, 5.37, 24.58], [-3.29, 3.19, 24.67], [-1.64, 2.67, 25.53], [-1.64, 0.79, 25.69], [-1.64, 3.49, 27.23], [-1.64, 0.01, 27.43], [-3.33, 0.5, 28.25], [-3.27, 2.68, 28.32], [-0.0, 5.17, 7.56], [-0.0, 3.13, 7.4], [-8.22, 2.66, 8.18], [-8.22, 0.78, 8.42], [-8.22, 3.48, 9.94], [-8.22, 5.35, 10.16], [-0.0, 0.51, 10.98], [-0.0, 2.69, 11.04], [0.0, 5.36, 13.07], [0.0, 3.18, 13.15], [-8.22, 2.67, 14.01], [-8.22, 0.8, 14.17], [-8.22, 3.48, 15.71], [-8.22, 5.36, 15.86], [0.0, 0.5, 16.73], [0.0, 2.68, 16.8], [0.0, 5.36, 18.83], [0.0, 3.18, 18.91], [-8.22, 2.67, 19.78], [-8.22, 0.8, 19.93], [-8.22, 3.48, 21.47], [-8.22, 5.36, 21.62], [0.0, 0.5, 22.49], [0.0, 2.68, 22.57], [-0.01, 5.37, 24.59], [-9.86, 3.19, 24.67], [-8.21, 2.67, 25.53], [-8.2, 0.79, 25.65], [-8.21, 3.47, 27.26], [-8.19, 5.36, 27.34], [-9.82, 0.49, 28.25], [-0.02, 2.66, 28.34], [-8.46, 1.65, 43.0], [-5.18, 1.65, 41.78], [-6.84, 4.34, 40.62], [-8.51, 1.66, 39.56], [-5.24, 1.65, 38.34], [-6.91, 4.34, 37.22], [-8.56, 1.65, 36.07], [-5.22, 1.78, 34.86], [-6.91, 4.62, 33.88], [-9.08, 2.5, 32.67], [-4.65, 0.25, 30.28], [-6.47, 2.83, 31.3], [-3.53, 4.34, 43.0], [-0.24, 4.34, 41.78], [-1.91, 1.65, 40.62], [-3.58, 4.34, 39.56], [-0.3, 4.34, 38.34], [-1.98, 1.65, 37.22], [-3.63, 4.34, 36.07], [-0.36, 4.19, 34.95], [-2.03, 1.24, 33.61], [-3.9, 3.72, 32.8], [-8.7, 0.07, 30.35], [-1.64, 3.1, 30.86]], "relaxed_positions_A": [[-6.58, 5.17, 7.56], [-6.58, 3.13, 7.4], [-4.93, 2.66, 8.18], [-4.93, 0.78, 8.42], [-4.93, 3.48, 9.94], [-4.93, 5.35, 10.16], [-6.58, 0.51, 10.98], [-6.58, 2.69, 11.04], [-6.58, 5.36, 13.07], [-6.58, 3.18, 13.15], [-4.93, 2.67, 14.01], [-4.93, 0.8, 14.17], [-4.93, 3.48, 15.71], [-4.93, 5.36, 15.86], [-6.58, 0.5, 16.73], [-6.58, 2.68, 16.8], [-6.58, 5.36, 18.83], [-6.58, 3.18, 18.91], [-4.93, 2.67, 19.78], [-4.93, 0.8, 19.93], [-4.93, 3.48, 21.47], [-4.93, 5.36, 21.62], [-6.58, 0.5, 22.49], [-6.58, 2.68, 22.57], [-6.58, 5.35, 24.57], [-6.58, 3.18, 24.67], [-4.93, 2.67, 25.53], [-4.95, 0.79, 25.64], [-4.94, 3.47, 27.24], [-4.96, 5.36, 27.32], [-6.57, 0.44, 28.35], [-6.57, 2.65, 28.39], [-3.29, 5.17, 7.56], [-3.29, 3.13, 7.4], [-1.64, 2.66, 8.18], [-1.65, 0.78, 8.42], [-1.65, 3.48, 9.94], [-1.64, 5.35, 10.16], [-3.29, 0.51, 10.98], [-3.29, 2.69, 11.04], [-3.29, 5.36, 13.07], [-3.29, 3.18, 13.15], [-1.64, 2.67, 14.01], [-1.64, 0.8, 14.17], [-1.64, 3.48, 15.71], [-1.64, 5.36, 15.86], [-3.29, 0.5, 16.73], [-3.29, 2.68, 16.8], [-3.29, 5.36, 18.83], [-3.29, 3.18, 18.91], [-1.64, 2.67, 19.78], [-1.64, 0.8, 19.93], [-1.64, 3.48, 21.47], [-1.64, 5.36, 21.62], [-3.29, 0.5, 22.49], [-3.29, 2.68, 22.57], [-3.27, 5.36, 24.6], [-3.29, 3.18, 24.67], [-1.64, 2.67, 25.54], [-1.64, 0.79, 25.7], [-1.64, 3.49, 27.23], [-1.64, 0.01, 27.45], [-3.33, 0.5, 28.25], [-3.27, 2.68, 28.35], [-0.0, 5.17, 7.56], [-0.0, 3.13, 7.4], [-8.22, 2.66, 8.18], [-8.22, 0.78, 8.42], [-8.22, 3.48, 9.94], [-8.22, 5.35, 10.16], [-0.0, 0.51, 10.98], [-0.0, 2.69, 11.04], [0.0, 5.36, 13.07], [0.0, 3.18, 13.15], [-8.22, 2.67, 14.01], [-8.22, 0.8, 14.17], [-8.22, 3.48, 15.71], [-8.22, 5.36, 15.86], [0.0, 0.5, 16.73], [0.0, 2.68, 16.8], [0.0, 5.36, 18.83], [0.0, 3.18, 18.91], [-8.22, 2.67, 19.78], [-8.22, 0.8, 19.93], [-8.22, 3.48, 21.47], [-8.22, 5.36, 21.62], [0.0, 0.5, 22.49], [0.0, 2.68, 22.57], [-0.01, 5.36, 24.6], [-9.86, 3.18, 24.68], [-8.22, 2.66, 25.54], [-8.21, 0.79, 25.66], [-8.21, 3.46, 27.27], [-8.19, 5.36, 27.35], [-9.82, 0.48, 28.25], [-0.03, 2.66, 28.37], [-8.44, 1.68, 43.0], [-5.15, 1.68, 41.78], [-6.82, 4.36, 40.61], [-8.49, 1.68, 39.55], [-5.21, 1.68, 38.34], [-6.89, 4.36, 37.22], [-8.53, 1.68, 36.07], [-5.22, 1.83, 34.93], [-6.89, 4.66, 33.88], [-9.05, 2.5, 32.64], [-4.65, 0.26, 30.28], [-6.45, 2.86, 31.31], [-3.51, 4.36, 43.0], [-0.22, 4.36, 41.78], [-1.89, 1.68, 40.61], [-3.55, 4.37, 39.55], [-0.28, 4.36, 38.34], [-1.96, 1.68, 37.22], [-3.6, 4.36, 36.07], [-0.38, 4.18, 34.91], [-2.02, 1.27, 33.59], [-3.92, 3.73, 32.79], [-8.69, 0.08, 30.35], [-1.64, 3.16, 30.88]], "largest_force_eV_per_A": 0.057}, "notes_on_the_results": {"warnings": ["The joined cell has rearranged, moving an atom of Sr in SrHg by 2.2 Å, and another search could end elsewhere.", "In the joined cell, through much of the slab of SrHg, some distances between neighbours have changed by about 0.7 Å beyond any strain, so it may no longer have the structure that is named."]}, "run_times": ["structure search with the learned potential PET-MAD and D3 (120 atoms): 263 s on 16 vCPUs (AMD EPYC).", "r²SCAN+rVV10 potentials and edges of a bulk crystal in our DFT code (8 atoms): 5 s on 16 vCPUs (AMD EPYC).", "HSE06 band edges of a bulk crystal in our DFT code (8 atoms): 9 s on 16 vCPUs (AMD EPYC).", "r²SCAN+rVV10 relaxation of a slab in our DFT code, 3 runs (96 to 120 atoms): 127 to 428 s each on 16 vCPUs (Intel Xeon).", "r²SCAN+rVV10 single point of a slab in our DFT code, 3 runs (96 to 120 atoms): 150 to 406 s each on 16 vCPUs (Intel Xeon).", "r²SCAN+rVV10 relaxation of a slab in our DFT code, 2 runs (24 atoms): 78 to 131 s each on 16 vCPUs (AMD EPYC, Intel Xeon).", "r²SCAN+rVV10 single point of a slab in our DFT code, 2 runs (24 atoms): 86 to 128 s each on 16 vCPUs (Intel Xeon)."]}